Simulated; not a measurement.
{"formula": "SrNiRhAs2", "space_group": "P4/nmm", "property": "Bader charges", "method": {"name": "r²SCAN, with Bader's analysis of the density", "program": "our DFT code", "known_error": "In our tests on over 100 crystals, our DFT code's and VASP's mean charges of an element differed by 0.01 e in the median, and by about 0.3 e at most, in perchlorates, where our DFT code's match a calculation with all the electrons."}, "notes": ["A Bader charge is not an oxidation state: in a salt it's usually smaller, and in an alloy it also counts how the atoms share the space.", "Our own script averages the atoms' charges, and gives any maximum of the density on a bond between two like atoms of a non-metal or metalloid to those atoms.", "Electrons between the atoms, as in an electride, count as an atom's unless the density has a maximum there."], "structure": {"origin_choice": 2, "cell": {"a": 4.241, "c": 9.844}, "sites": [["Sr", "2c", 0.25, 0.25, 0.2591], ["Ni", "2c", 0.25, 0.25, 0.6145], ["Rh", "2a", 0.75, 0.25, 0], ["As", "2b", 0.75, 0.25, 0.5], ["As", "2c", 0.25, 0.25, 0.8599]], "relaxed_in": "r²SCAN", "starting_structure": "a guess, made by putting other elements into another crystal's structure, and relaxing or resizing it with learned potentials"}, "values": {"mean_charges_e": {"Sr": 1.38, "Ni": -0.14, "Rh": -0.33, "As": -0.46}, "mean_basin_volumes_Å3": {"Sr": 16.8, "Ni": 13.8, "Rh": 18.7, "As": 19.6}}, "ground_state": {"method": "r²SCAN", "program": "our DFT code", "energy_above_hull_meV_per_atom": 6, "magnetic_order": "none"}, "run_times": {"this_property": ["Our DFT code, r²SCAN single point with Bader charges (10 atoms, 486 k-points): 30 s on 4 vCPUs (AMD EPYC)."]}}